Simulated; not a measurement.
{"material": "P6₃/mmc Zr(0001) on P4/nmm BiOCl(001)", "family": "metals on semiconductors and insulators", "design": {"substrate": "BiOCl", "film": "Zr", "fit": 1}, "method": "One abrupt interface between two stoichiometric slabs in vacuum, at 0 K, with the film strained to the substrate. Indices are on the axes of each space group's standard setting. Each crystal was relaxed beforehand in r²SCAN+rVV10 in VASP. The learned potential PET-MAD ranked its faces and endings, and with D3 chose the arrangement, and but for magnetic metals and some other magnets set the film's thinning and inner displacements and each slab's far face, which DFT holds as they are. r²SCAN+rVV10 in our DFT code (PAW, 480 eV, dipole correction) relaxed up to 6 Å on each side of the interface, and the same atoms of each slab alone, for up to three pairs of endings. The values are those of the pair with the highest work of separation less the cost of its two cuts, which is the potential's less what the bare slabs gain in DFT. Band edges are those of the unstrained bulk crystals in HSE06, plus any spin–orbit shift, lined up by the atoms' potentials in each slab's middle, and followed to the interface along any field there. The spin–orbit shifts of BiOCl are HSE06's own, on that build. They're how far the whole zone's edges move, against the mean potential, when the coupling is turned on.", "check_against_measurements": {"summary": "The barriers were compared with published measurements on 249 pairs, whatever face was measured and with a pair's two barriers related by its measured gap, and were 0.45 eV off for electrons and 0.53 for holes (root mean square), with the largest misses on wide gaps. Their differences between two substrates under one metal beat predicting none, though for electrons only narrowly without the gaps of over 5 eV, but those between two metals on one substrate didn't: they were 0.44 eV off against 0.38, though 70% of those measured at 0.2 eV or more had the right sign. The works were compared with those of 62 pairs, mostly from liquid drops on ceramics or glass and then raised by 28% (the median by which the solid metals' calculated surface energies exceed their liquids' measured surface tensions), and were 0.76 J/m² too high on average, most of all on nitrides, SiC and diamond, and their differences were worse than predicting none (1.04 against 0.54 J/m²). The dipole is unchecked. Where two metals' barriers were calculated to differ by 0.65 eV or more, the measured difference was typically a third of that, so a ranking of metals is the calculation's, and may not hold in real contacts. The 25 electron barriers that were calculated at 0.6 eV or less, with 1.5 eV or more for holes, were 0.5 eV too low on average. About a fifth of the library was added after this comparison: most of its magnets, ordered alloys and semimetals, every crystal of over 24 atoms, and those with Pr, Nd or a noble gas. Eleven electron barriers with those metals, seven of them Cr's, were then 0.77 eV off, or 0.43 without Cr on BN, which was 2.2 eV too low. Three more were stopped unfinished.", "properties": {"electron barrier": {"bar": "missed, with an error in a change of substrate of 0.63 eV, against a bar of 0.40 and 1.31 for predicting no change", "least_change_taken_as_resolved": "0.65 eV"}, "hole barrier": {"bar": "missed, with an error in a change of substrate of 0.80 eV, against a bar of 0.40 and 1.71 for predicting no change", "least_change_taken_as_resolved": "0.8 eV"}}, "failed": {"a barrier's change between two metals on one substrate": "an error of 0.44 eV, against a bar of 0.40 and 0.38 for predicting no change", "work of separation": "an error in a change of 1.04 J/m², against a bar of 0.45 and 0.54 for predicting no change"}}, "known_limit": "Against measurements of liquid metals on crystals with a gap, this method's works of separation did worse than predicting no change. They are those of ideal, clean faces, and can be many times the measured ones, above all on diamond, SiC and nitrides.", "warnings": ["Nothing tests how far the two crystals would react in time, or whether this interface could be grown. Other faces, endings or oxygen contents can give very different values."], "caution": "Some of these results are doubtful; see the notes after them.", "substrate": {"formula": "BiOCl", "space_group": "P4/nmm", "lattice_lengths_A": [3.893, 3.893, 7.352], "face": "(001)", "cells_in_the_ending": 1, "outer_planes_before_relaxing": "Cl, Bi at 1.3 Å, O₂ at 2.6 Å", "on_the_relaxed_bare_face": "each element's outermost atom lies at a depth of 0.0 Å for Cl, 1.4 Å for Bi and 2.6 Å for O", "hse06_gap_eV": 3.24, "r2scan_rvv10_gap_without_spin_orbit_coupling_eV": 3.0, "spin_orbit_coupling_included": true, "bare_ionisation_energy_eV": 8.23, "bare_electron_affinity_eV": 4.98}, "film": {"formula": "Zr", "space_group": "P6_3/mmc", "lattice_lengths_A": [3.236, 3.236, 5.14], "face": "(0001)", "cells_in_the_ending": 1, "outer_planes_before_relaxing": "Zr, Zr at 2.6 Å", "note": "The lattice lengths are the unstrained crystal's, and the bare levels the strained film's.", "bare_work_function_eV": 4.38}, "fit": "5 cells of Zr(0001) on 3 of BiOCl(001), with [1-100] along [110], in 45.5 Å² and 79 atoms; the film is strained by +2.1% and −1.8% in the plane and −0.2% along its normal", "values": {"electron_barrier_eV": 1.4, "hole_barrier_eV": 1.84, "work_of_separation_J_per_m2": 1.48, "shortest_distance_across_A": 2.61, "interface_dipole_eV": -2.01}, "standard_errors": {}, "definitions": {"electron_barrier_eV": "The substrate's conduction edge less the Fermi level.", "hole_barrier_eV": "The Fermi level less the substrate's valence edge.", "work_of_separation_J_per_m2": "The energy to part the interface into two relaxed slabs, with the film still strained.", "shortest_distance_across_A": "The shortest distance between an atom of the substrate and one of the film.", "interface_dipole_eV": "How far joining raises the film's levels against the substrate's, from where a common vacuum level puts them."}, "search": ["the learned potential PET-MAD, with D3's dispersion, relaxed 32 placings, and has a work of separation of 1.26 J/m² for this one", "BiOCl ends, before relaxing and in one cell of its face, in Cl, Bi at 1.3 Å, O₂ at 2.6 Å", "Zr ends, before relaxing and in one cell of its face, in Zr, Zr at 2.6 Å"], "other_endings": [], "bonding": "shortest distance across 2.61 Å (Zr–Cl, the film's atom first); contacts within 1.17 times their covalent radii and 0.7 Å of both atoms' shortest: Zr–Cl 19.8 per nm² at 2.61–2.74 Å, Zr–Bi 6.6 per nm² at 2.94–3.31 Å", "structure": {"cell_A": [[3.893, 3.893, 0.0], [-7.786, 3.893, 0.0], [0.0, 0.0, 46.08]], "symbols": "Cl Bi O O Bi Cl Cl Bi O O Bi Cl Cl Bi O O Bi Cl Cl Bi O O Bi Cl Cl Bi O O Bi Cl Cl Bi O O Bi Cl Cl Bi O O Bi Cl Cl Bi O O Bi Cl Cl Bi O O Bi Cl Zr Zr Zr Zr Zr Zr Zr Zr Zr Zr Zr Zr Zr Zr Zr Zr Zr Zr Zr Zr Zr Zr Zr Zr Zr", "substrate_atoms": 54, "positions_from_the_learned_potential_A": [[-1.95, 3.9, 6.96], [-3.9, 5.84, 8.34], [-3.89, 3.9, 9.59], [-1.95, 5.84, 9.59], [-1.95, 3.9, 10.84], [-3.89, 5.84, 12.18], [-1.95, 3.89, 14.36], [-3.89, 5.84, 15.69], [-3.89, 3.89, 16.94], [-1.95, 5.84, 16.94], [-1.95, 3.89, 18.2], [-3.89, 5.84, 19.53], [-1.95, 3.89, 21.71], [-3.88, 5.86, 22.93], [-3.89, 3.88, 24.23], [-1.97, 5.83, 24.26], [-2.0, 3.85, 25.49], [-3.95, 6.16, 27.08], [-5.84, 3.9, 6.96], [-0.0, 1.95, 8.34], [-0.0, 0.0, 9.59], [1.94, 1.95, 9.59], [-5.84, 3.9, 10.84], [0.0, 1.95, 12.18], [-5.84, 3.89, 14.36], [0.0, 1.95, 15.69], [0.0, 0.0, 16.94], [1.95, 1.95, 16.94], [-5.84, 3.89, 18.2], [0.0, 1.95, 19.53], [-5.84, 3.89, 21.71], [0.01, 1.96, 22.94], [0.02, 0.04, 24.25], [-5.81, 5.86, 24.24], [-5.79, 3.9, 25.38], [0.32, 1.84, 27.07], [1.95, 3.9, 6.96], [-0.0, 5.84, 8.34], [-0.0, 3.9, 9.59], [-1.95, 1.95, 9.59], [1.94, 3.9, 10.84], [-3.89, 1.95, 12.18], [1.95, 3.89, 14.36], [-3.89, 1.95, 15.69], [0.0, 3.89, 16.94], [-1.95, 1.95, 16.94], [1.95, 3.89, 18.2], [-3.89, 1.95, 19.53], [1.95, 3.89, 21.71], [-0.03, 5.81, 22.93], [-0.02, 3.88, 24.28], [-1.97, 1.94, 24.24], [1.94, 3.95, 25.42], [-0.22, 5.68, 27.01], [0.09, 3.58, 39.12], [1.87, 3.0, 36.69], [0.1, 3.57, 34.09], [1.84, 2.99, 31.52], [0.17, 3.68, 28.94], [-2.25, 5.91, 39.12], [-0.46, 5.34, 36.69], [-2.23, 5.9, 34.09], [-0.46, 5.33, 31.51], [-2.17, 5.86, 28.99], [-3.02, 2.8, 39.12], [-1.24, 2.22, 36.69], [-3.01, 2.79, 34.09], [-1.19, 2.22, 31.49], [-2.93, 2.88, 29.11], [-0.69, 0.46, 39.12], [-6.69, 3.78, 36.69], [-0.67, 0.45, 34.09], [-6.71, 3.74, 31.51], [-0.68, 0.36, 29.03], [-5.36, 5.13, 39.12], [-3.58, 4.56, 36.69], [-5.35, 5.12, 34.09], [-3.61, 4.6, 31.53], [-5.42, 5.11, 29.04]], "relaxed_positions_A": [[-1.95, 3.9, 6.96], [-3.9, 5.84, 8.34], [-3.89, 3.9, 9.59], [-1.95, 5.84, 9.59], [-1.95, 3.9, 10.84], [-3.89, 5.84, 12.18], [-1.95, 3.89, 14.36], [-3.89, 5.84, 15.69], [-3.89, 3.89, 16.94], [-1.95, 5.84, 16.94], [-1.95, 3.89, 18.2], [-3.89, 5.84, 19.53], [-1.95, 3.89, 21.71], [-3.78, 5.76, 23.02], [-3.95, 3.89, 24.22], [-1.96, 5.9, 24.28], [-2.24, 3.6, 27.04], [-4.04, 6.52, 27.71], [-5.84, 3.9, 6.96], [-0.0, 1.95, 8.34], [-0.0, 0.0, 9.59], [1.94, 1.95, 9.59], [-5.84, 3.9, 10.84], [0.0, 1.95, 12.18], [-5.84, 3.89, 14.36], [0.0, 1.95, 15.69], [0.0, 0.0, 16.94], [1.95, 1.95, 16.94], [-5.84, 3.89, 18.2], [0.0, 1.95, 19.53], [-5.84, 3.89, 21.71], [-0.08, 2.06, 23.02], [0.03, 0.06, 24.36], [-5.77, 5.88, 24.36], [-5.75, 3.86, 25.32], [0.68, 1.81, 27.72], [1.95, 3.9, 6.96], [-0.0, 5.84, 8.34], [-0.0, 3.9, 9.59], [-1.95, 1.95, 9.59], [1.94, 3.9, 10.84], [-3.89, 1.95, 12.18], [1.95, 3.89, 14.36], [-3.89, 1.95, 15.69], [0.0, 3.89, 16.94], [-1.95, 1.95, 16.94], [1.95, 3.89, 18.2], [-3.89, 1.95, 19.53], [1.95, 3.89, 21.71], [-0.01, 5.83, 23.05], [0.06, 3.88, 24.28], [-1.95, 1.89, 24.23], [1.91, 3.98, 25.32], [-0.33, 5.51, 27.62], [0.03, 3.57, 39.68], [1.81, 3.0, 37.26], [0.04, 3.57, 34.66], [1.78, 2.99, 31.98], [-0.06, 3.56, 29.52], [-2.31, 5.91, 39.68], [-0.53, 5.34, 37.26], [-2.3, 5.9, 34.66], [-0.59, 5.23, 32.12], [-2.27, 5.79, 29.52], [-3.09, 2.8, 39.68], [-1.31, 2.22, 37.26], [-3.07, 2.79, 34.66], [-1.24, 2.14, 32.12], [-3.09, 2.74, 29.73], [-0.75, 0.46, 39.68], [-6.76, 3.78, 37.26], [-0.74, 0.45, 34.66], [-6.72, 3.7, 31.98], [-0.72, 0.51, 29.54], [-5.42, 5.13, 39.68], [-3.64, 4.56, 37.26], [-5.41, 5.12, 34.66], [-3.68, 4.57, 32.12], [-5.33, 5.11, 29.54]], "largest_force_eV_per_A": 0.025}, "notes_on_the_results": {"warnings": ["The joined cell has rearranged, moving an atom of Bi in BiOCl by 1.5 Å, and another search could end elsewhere.", "The crystals have begun to react or mix, and the values include that. These atoms have lost at least half of their shortest bonds to their own crystal, and are bonded to the other: 1 Bi of BiOCl (from O to Zr).", "The comparison with measurements had no search of the whole zone, and took every spin–orbit shift from r²SCAN, so it doesn't test how the edges of BiOCl are found here."]}, "run_times": ["structure search with the learned potential PET-MAD and D3 (79 atoms): 96 s on 16 vCPUs (Intel Xeon).", "r²SCAN+rVV10 potentials and edges of a bulk crystal in our DFT code (6 atoms): 4 s on 16 vCPUs (AMD EPYC).", "HSE06 band edges of a bulk crystal in our DFT code (6 atoms): 6 s on 16 vCPUs (AMD EPYC).", "r²SCAN+rVV10 relaxation of a slab in our DFT code, 3 runs (25 to 79 atoms): 34 to 365 s each on 16 vCPUs (AMD EPYC).", "r²SCAN+rVV10 single point of a slab in our DFT code, 3 runs (25 to 79 atoms): 30 to 137 s each on 16 vCPUs (AMD EPYC).", "HSE06 band edges of BiOCl, at listed points and over the zone, in our DFT code (6 atoms): 12 s on 16 vCPUs (AMD EPYC).", "HSE06 band edges of BiOCl over the zone, without and with spin–orbit coupling, each started from r²SCAN, in our DFT code (6 atoms): 32 s on 16 vCPUs (Intel Xeon)."]}